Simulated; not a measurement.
{"series": "Wet etching by H₂O₂ with HCl, as an oxidant, with 3 further water molecules: Si(SiH₃)–H, with H or OH on the centre", "what_changes": "the number of OH groups on the centre", "about": "These values are gathered from the members' own records, and the series may have further members that aren't given here. A pair of members is compared in the methods that have both. The methods disagree on it if two put it in opposite orders, each by more than any stated margin, and it's otherwise too close to tell if one is within that margin. Signs are counted likewise. A percentage is null where the mean size is within the margin. Agreement between methods doesn't show that they're right.", "quantities": [{"quantity": "the free-energy barrier at 25 °C, in kJ/mol, as the largest rise from the separate reactants, their complex or an intermediate", "methods_and_checks": ["Each cluster is a free molecule, whose name gives the bond that breaks after a dash, or as atoms 1 and 2 of its SMILES, and one step's rate isn't a film's etch rate. The functionals' values are def2-TZVPD single points by PySCF 2.15.1, in SMD water unless another continuum is named, on B3LYP-D4's structures, which a learned potential proposed, and with B3LYP-D4's vibrations. Any CCSD(T) is Psi4 1.11's DLPNO, with MP2's correction to the basis limit and ωB97M-V's solvation. The separate reactants are the cluster alone, and the etchant with its waters, each at 1 mol/L but for water, which is pure. Every method's barrier is along the path whose top is the lowest found by ωB97M-V, though it may start from a minimum beside that path, and every method's highest free energy is on that same path, which needn't be the lowest by the other methods. These calculations missed their check against measurements. ωB97M-V's barriers are 13 kJ/mol (17%) off on average for molecules in water, and order 49 of 53 clearly different pairs rightly, but its differences are about as far off as the measured ones are large. Against films' etch rates it's 27 kJ/mol (30%) off for Si, Ge and their compounds, and 44 (54%) too low for metals' oxides. It orders only 24 of 35 clear pairs of films rightly, and wrongly makes nitride faster than silica in dilute HF, and Ge slower than Si in H₂O₂.", "In our oxidations by peroxides, ωB97M-V is on average 14 kJ/mol (about 12% of the barrier) above CCSD(T) at 100 highest saddles whose O–O is over 1.7 Å, by up to 49, but on average level with it at 292 shorter ones. So a barrier with a long O–O is probably too high, and its choice between two mechanisms with unlike O–O lengths is unreliable.", "The products' complex is the lowest oxidised form that was found, which may lie further steps beyond the last saddle.", "The etchant's parts start together, and the cost of bringing them together from a dilute bath is left out."], "members": [{"member": "SiH₂(SiH₃)–H", "note": "Oxidation in one step. Its zero leaves out the coming together of Cl⁻, H₃O⁺ and H₂O₂ from a dilute bath, whose free energy is +42 kJ/mol by ωB97M-V at 1 mol/L, from three waters round each.", "ωB97M-V": 145.0, "PBE0-D3(BJ)": 121.4, "r²SCAN-D4": 88.5, "LC-ωPBE-D3(BJ)": 166.5, "CCSD(T)": 131.4, "ωB97M-V in C-PCM": 143.4}, {"member": "Si(SiH₃)(OH)₂–H", "note": "Oxidation in several steps. Its zero leaves out the coming together of Cl⁻, H₃O⁺ and H₂O₂ from a dilute bath, whose free energy is +42 kJ/mol by ωB97M-V at 1 mol/L, from three waters round each.", "ωB97M-V": 107.6, "PBE0-D3(BJ)": 93.3, "r²SCAN-D4": 63.2, "LC-ωPBE-D3(BJ)": 120.8, "CCSD(T)": 104.2, "ωB97M-V in C-PCM": 102.7}], "agreement": {"margin": 4.0, "all methods": {"on_each_member's_sign": {"agree": 2, "disagree": 0}, "on_each_pair's_order": {"agree": 1, "disagree": 0}}, "PBE0-D3(BJ) against ωB97M-V": {"on_each_member's_sign": {"agree": 2, "disagree": 0}, "on_each_pair's_order": {"agree": 1, "disagree": 0}, "mean_difference": -18.9, "mean_absolute_difference_as_percent_of_the_mean_size": 15.0, "mean_absolute_difference_in_changes_between_members_as_percent_of_their_mean_size": 24.9}, "r²SCAN-D4 against ωB97M-V": {"on_each_member's_sign": {"agree": 2, "disagree": 0}, "on_each_pair's_order": {"agree": 1, "disagree": 0}, "mean_difference": -50.4, "mean_absolute_difference_as_percent_of_the_mean_size": 39.9, "mean_absolute_difference_in_changes_between_members_as_percent_of_their_mean_size": 32.4}, "LC-ωPBE-D3(BJ) against ωB97M-V": {"on_each_member's_sign": {"agree": 2, "disagree": 0}, "on_each_pair's_order": {"agree": 1, "disagree": 0}, "mean_difference": 17.4, "mean_absolute_difference_as_percent_of_the_mean_size": 13.7, "mean_absolute_difference_in_changes_between_members_as_percent_of_their_mean_size": 22.2}, "CCSD(T) against ωB97M-V": {"on_each_member's_sign": {"agree": 2, "disagree": 0}, "on_each_pair's_order": {"agree": 1, "disagree": 0}, "mean_difference": -8.5, "mean_absolute_difference_as_percent_of_the_mean_size": 6.7, "mean_absolute_difference_in_changes_between_members_as_percent_of_their_mean_size": 27.3}, "ωB97M-V in C-PCM against ωB97M-V": {"on_each_member's_sign": {"agree": 2, "disagree": 0}, "on_each_pair's_order": {"agree": 1, "disagree": 0}, "mean_difference": -3.25, "mean_absolute_difference_as_percent_of_the_mean_size": 2.6, "mean_absolute_difference_in_changes_between_members_as_percent_of_their_mean_size": 8.8}}}, {"quantity": "the path's highest free energy above the separate reactants at 25 °C, in kJ/mol", "methods_and_checks": ["Each cluster is a free molecule, whose name gives the bond that breaks after a dash, or as atoms 1 and 2 of its SMILES, and one step's rate isn't a film's etch rate. The functionals' values are def2-TZVPD single points by PySCF 2.15.1, in SMD water unless another continuum is named, on B3LYP-D4's structures, which a learned potential proposed, and with B3LYP-D4's vibrations. Any CCSD(T) is Psi4 1.11's DLPNO, with MP2's correction to the basis limit and ωB97M-V's solvation. The separate reactants are the cluster alone, and the etchant with its waters, each at 1 mol/L but for water, which is pure. Every method's barrier is along the path whose top is the lowest found by ωB97M-V, though it may start from a minimum beside that path, and every method's highest free energy is on that same path, which needn't be the lowest by the other methods. These calculations missed their check against measurements. ωB97M-V's barriers are 13 kJ/mol (17%) off on average for molecules in water, and order 49 of 53 clearly different pairs rightly, but its differences are about as far off as the measured ones are large. Against films' etch rates it's 27 kJ/mol (30%) off for Si, Ge and their compounds, and 44 (54%) too low for metals' oxides. It orders only 24 of 35 clear pairs of films rightly, and wrongly makes nitride faster than silica in dilute HF, and Ge slower than Si in H₂O₂.", "In our oxidations by peroxides, ωB97M-V is on average 14 kJ/mol (about 12% of the barrier) above CCSD(T) at 100 highest saddles whose O–O is over 1.7 Å, by up to 49, but on average level with it at 292 shorter ones. So a barrier with a long O–O is probably too high, and its choice between two mechanisms with unlike O–O lengths is unreliable.", "The products' complex is the lowest oxidised form that was found, which may lie further steps beyond the last saddle.", "The etchant's parts start together, and the cost of bringing them together from a dilute bath is left out."], "members": [{"member": "SiH₂(SiH₃)–H", "ωB97M-V": 145.0, "PBE0-D3(BJ)": 121.4, "r²SCAN-D4": 88.5, "LC-ωPBE-D3(BJ)": 166.5, "CCSD(T)": 131.4, "ωB97M-V in C-PCM": 143.4}, {"member": "Si(SiH₃)(OH)₂–H", "ωB97M-V": 107.6, "PBE0-D3(BJ)": 93.3, "r²SCAN-D4": 63.2, "LC-ωPBE-D3(BJ)": 120.8, "CCSD(T)": 104.2, "ωB97M-V in C-PCM": 102.7}], "agreement": {"margin": 4.0, "all methods": {"on_each_member's_sign": {"agree": 2, "disagree": 0}, "on_each_pair's_order": {"agree": 1, "disagree": 0}}, "PBE0-D3(BJ) against ωB97M-V": {"on_each_member's_sign": {"agree": 2, "disagree": 0}, "on_each_pair's_order": {"agree": 1, "disagree": 0}, "mean_difference": -18.9, "mean_absolute_difference_as_percent_of_the_mean_size": 15.0, "mean_absolute_difference_in_changes_between_members_as_percent_of_their_mean_size": 24.9}, "r²SCAN-D4 against ωB97M-V": {"on_each_member's_sign": {"agree": 2, "disagree": 0}, "on_each_pair's_order": {"agree": 1, "disagree": 0}, "mean_difference": -50.4, "mean_absolute_difference_as_percent_of_the_mean_size": 39.9, "mean_absolute_difference_in_changes_between_members_as_percent_of_their_mean_size": 32.4}, "LC-ωPBE-D3(BJ) against ωB97M-V": {"on_each_member's_sign": {"agree": 2, "disagree": 0}, "on_each_pair's_order": {"agree": 1, "disagree": 0}, "mean_difference": 17.4, "mean_absolute_difference_as_percent_of_the_mean_size": 13.7, "mean_absolute_difference_in_changes_between_members_as_percent_of_their_mean_size": 22.2}, "CCSD(T) against ωB97M-V": {"on_each_member's_sign": {"agree": 2, "disagree": 0}, "on_each_pair's_order": {"agree": 1, "disagree": 0}, "mean_difference": -8.5, "mean_absolute_difference_as_percent_of_the_mean_size": 6.7, "mean_absolute_difference_in_changes_between_members_as_percent_of_their_mean_size": 27.3}, "ωB97M-V in C-PCM against ωB97M-V": {"on_each_member's_sign": {"agree": 2, "disagree": 0}, "on_each_pair's_order": {"agree": 1, "disagree": 0}, "mean_difference": -3.25, "mean_absolute_difference_as_percent_of_the_mean_size": 2.6, "mean_absolute_difference_in_changes_between_members_as_percent_of_their_mean_size": 8.8}}}]}